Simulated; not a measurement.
{"formula": "VNi9In2", "space_group": "P4/mmm", "property": "magnetic ground state among collinear orders", "method": {"name": "r²SCAN", "program": "dft", "known_error": "On metals of V to Ni other than oxides and halides in our tests, it told rightly whether a magnet has a net moment or is an antiferromagnet in 82 of 96, made strong magnets' net moments 14% too large on average, and gave moments to 13 of 22 that have no magnetic order. Its competing phases and elements may have used any of our builds. Put on one zero, their energies agreed within 0.13 meV per atom in nine of ten, but about one magnetic run in fifty ended in another state."}, "notes": ["The moments are spins alone, and a site's is that within a sphere whose radius is about 0.4 of its atom's shortest bond.", "A label such as Ni1 counts that element's sites, in the structure's order.", "Moments that are too large can reverse the polarisation's sign, as they do in iron.", "In our tests r²SCAN made most magnetic metals' net moments too large, a few by over half. A weak moment can be several times too large, and even a large one may not be real."], "caution": "Some of these results are doubtful; see the notes after them.", "structure": {"cell": {"a": 3.639, "c": 10.867}, "sites": [["V", "1a", 0, 0, 0], ["Ni", "1c", 0.5, 0.5, 0], ["Ni", "2e", 0, 0.5, 0.5], ["Ni", "2h", 0.5, 0.5, 0.3274], ["Ni", "4i", 0, 0.5, 0.1508], ["In", "2g", 0, 0, 0.3279]], "relaxed_in": "r²SCAN", "starting_structure": "a guess, made by putting other elements into another crystal's structure, and relaxing or resizing it with learned potentials"}, "values": {"magnetic_order": "ferromagnetic", "kind_of_order_is_decided_in_this_method": false, "net_moment_μB_per_formula_unit": 0.73, "magnetisation_T": 0.059, "site_moments_μB": {"V": -0.11, "Ni1": 0.1, "Ni2": 0.23, "Ni3": 0.14, "Ni4": 0.04}, "spin_polarisation_at_fermi_level_percent": -69, "list_of_orders": [{"order": "parallel spins", "energy_meV_per_magnetic_atom": 0}, {"order": "spins opposed in none of the Ni2–Ni2 pairs at 2.57 Å and all of the Ni3–Ni3 pairs at 7.11 Å", "energy_meV_per_magnetic_atom": 1.2}, {"order": "spins opposed in half of the Ni2–Ni2 pairs at 2.57 Å and none of the Ni3–Ni3 pairs at 7.11 Å (0.2 μB on only 1/4 of the Ni)", "energy_meV_per_magnetic_atom": 2.8}]}, "ground_state": {"method": "r²SCAN", "program": "dft", "energy_above_hull_meV_per_atom": 27}, "notes_on_the_results": {"notes": ["By their coarse meshes of k-points, the list's energies can be several meV off.", "The polarisation is averaged over about 0.1 eV, and is negative since it favours the minority spin.", "The magnetic order is undecided, since the lowest states are too close to rank with confidence. One of them has opposed spins and no net moment, and the values are for another. DFT often gives a metal weak moments that the real one lacks, so this one's may not be real.", "This is the lowest state found from 11 collinear starts. The list's distances and energies, per magnetic atom, are from rougher runs with fewer k-points, on the structure relaxed from parallel spins. With the full k-points, and relaxed only where that promised a gain, the best other state lies 1.4 meV per magnetic atom higher. The list leaves out the state without moments, which lies at +4.3. The atoms that count as magnetic here are 4/9 of the Ni."]}}